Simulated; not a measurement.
{"property": "segregation of a dopant, solute or vacancy to a planar fault", "host": "GaAs", "host_structure": "zinc-blende", "fault": "coherent twin boundary on (1 1 1)", "guest": "Sb on a site of As, neutral", "series": ["Guests on sites of As at the coherent twin boundary on (1 1 1) in zinc-blende GaAs"], "definition": "A segregation energy is that of the cell with the guest at a site, less that with it at the reference, 7.8 Å from the fault's middle. A negative one means that the fault binds the guest. The twin is a rotated one, which keeps the crystal's polarity. The record is for this charge alone, which needn't be the stable one.", "method": "r²SCAN in VASP 6.6.1, with plane waves and PAW, in a fixed periodic cell of 240 sites, in which the faults lie 16 Å apart and the guest 13.9 Å from its images. The learned potential PET-MAD, which knows no charge, relaxed 20 starts, with the guest or its neighbours pushed off each site. r²SCAN relaxed every atom, from each ideal site, shaken and without symmetry. It took the PAW files As, Ga and Sb_GW, and our own optimiser moved the atoms. Any Bader charges are critic2's, on VASP's grid, and any moments are within the PAW spheres. The plane waves had a cutoff of 350 eV, with Gaussian smearing of 0.01 eV, and energies are taken to zero width. The k-mesh was 2×2×1, shifted off Γ. Each final structure was run with and without spin, unless it had closed shells and a gap of over 0.4 eV, and the lower state kept. HSE06 and PBEsol repeated the main sites as single points on r²SCAN's structures, at 350 and 350 eV. The structures were scaled by 1.002 for PBEsol, which brings the pure host to that functional's own volume. HSE06 began from r²SCAN's spin, at the one k-point (¼, ¼, ¼) and with a coarser grid for the orbitals, and its energies add r²SCAN's change from those to its own mesh and grid. There is no spin–orbit coupling, and no vibration or temperature. Neighbours are listed out to 3.00 Å, or to 1.22 times the nearest one's distance if that is more. The clean fault's and the perfect crystal's values are from smaller cells, with their own meshes and cutoffs.", "known_errors": "No segregation energy has been checked against a measurement. Wider or longer cells moved ten guests' energies by 0.003 eV (3%) on average, and at most by 0.019. A search with about three times the starts, and harder shakes, changed one of 32 cases drawn at random by over 0.01 eV: an interstitial H, by 0.08. None of those guests had a lone pair. Any checks and tests that are quoted were made in another program, our DFT code, on like cells. On 33 cases in semiconductors, the two programs' segregation energies differed on average by 0.005 eV (2%) in r²SCAN and 0.004 (2%) in HSE06, and at most by 0.04 of 1.5 eV.", "segregation_energy_on_the_site_nearest_the_fault's_middle_eV": {"r2SCAN": -0.019, "HSE06": -0.016, "PBEsol": -0.015}, "agreement": "The methods agree on the sign. They span 0.004, or 24% of their mean size.", "sites": [{"height_ang": 1.23, "segregation_energy_eV": {"r2SCAN": -0.019, "HSE06": -0.016, "PBEsol": -0.015}, "r2SCAN": {"without_the_guest": {"stacking": "hexagonal", "neighbours_ang": "3 Ga at 2.456, 1 Ga at 2.469"}, "neighbours_ang": "3 Ga at 2.590, 1 Ga at 2.603", "move_off_the_site_ang": 0.0, "bader_charge_e": -0.4, "gap_on_a_mesh_that_misses_the_band_edges_eV": 1.77}}, {"height_ang": -2.06, "segregation_energy_eV": {"r2SCAN": -0.009, "HSE06": -0.008, "PBEsol": -0.009}, "r2SCAN": {"without_the_guest": {"stacking": "cubic", "neighbours_ang": "4 Ga at 2.457"}, "neighbours_ang": "4 Ga at 2.590", "move_off_the_site_ang": 0.01, "bader_charge_e": -0.4, "gap_on_a_mesh_that_misses_the_band_edges_eV": 1.76}}, {"height_ang": 4.51, "segregation_energy_eV": {"r2SCAN": -0.001}, "r2SCAN": {"without_the_guest": {"stacking": "cubic", "neighbours_ang": "4 Ga at 2.455"}, "neighbours_ang": "4 Ga at 2.588", "move_off_the_site_ang": 0.0, "bader_charge_e": -0.4, "gap_on_a_mesh_that_misses_the_band_edges_eV": 1.77}}, {"height_ang": -5.33, "segregation_energy_eV": {"r2SCAN": -0.001}, "r2SCAN": {"without_the_guest": {"stacking": "cubic", "neighbours_ang": "4 Ga at 2.456"}, "neighbours_ang": "4 Ga at 2.588", "move_off_the_site_ang": 0.0, "bader_charge_e": -0.4, "gap_on_a_mesh_that_misses_the_band_edges_eV": 1.77}}, {"height_ang": 7.78, "role": "the reference", "stands_at_eV": 0.0, "r2SCAN": {"without_the_guest": {"stacking": "cubic", "neighbours_ang": "4 Ga at 2.456"}, "neighbours_ang": "4 Ga at 2.588", "move_off_the_site_ang": 0.0, "bader_charge_e": -0.4, "gap_on_a_mesh_that_misses_the_band_edges_eV": 1.78}}], "change_in_the_fault's_energy_for_each_percent_of_those_sites_mJ_per_m2": {"about": "It's an estimate for dilute guests spread at random, with no segregation. One part sums the energies on the 3 atomic planes of As nearest the fault, and is uncertain by about 0.2, from the reference alone. The other is from the fault's own stress, as each per cent changes the lattice by +0.083%, taken as alike along all axes.", "r2SCAN": 0.0, "its_parts": {"from_the_sites": -0.3, "from_the_lattice": 0.3}}, "relaxation_volume_at_the_reference_from_the_cell's_pressure_r2SCAN_ang3": 11.4, "clean_fault_r2SCAN": {"energy_mJ_per_m2": 24.1, "expansion_along_the_normal_ang": 0.014, "volume_for_each_site_ang3": 22.83}, "perfect_crystal_r2SCAN": {"space_group": "F-43m (216)", "unstrained_cell_to_which_the_indices_refer": {"a_ang": 5.672, "b_ang": 5.672, "c_ang": 5.672, "alpha": 90.0, "beta": 90.0, "gamma": 90.0}, "bulk_modulus_at_fixed_shape_and_sites_GPa": 74, "unstrained_gap_on_its_own_denser_mesh_eV": 0.98}, "structures_r2SCAN": {"about": "The atoms are those nearest the guest, in Å from it, with z along the fault's normal.", "cell_ang": [[12.032, -6.947, 0.0], [0.0, 13.893, 0.0], [0.0, 0.0, 32.775]], "at_a_height_of_1.23_ang": ["Sb 0.000 0.000 0.000", "Ga 2.112 1.219 0.871", "Ga 0.000 -2.439 0.870", "Ga -2.112 1.219 0.870", "Ga 0.002 0.001 -2.603", "As 4.047 0.005 0.003", "As 2.020 -3.508 0.003", "As -4.047 0.005 0.002", "As -2.027 3.503 0.002", "As 2.029 3.502 0.003", "As -2.019 -3.508 0.002", "As -2.026 1.170 3.311", "As 2.026 1.169 3.312", "As 0.000 -2.340 3.312", "As -2.022 1.168 -3.329", "As 0.001 -2.335 -3.330", "As 2.024 1.168 -3.329"], "at_the_reference": ["Sb 0.000 0.000 0.000", "Ga 2.111 1.220 0.864", "Ga -0.001 -2.438 0.864", "Ga -2.111 1.220 0.864", "Ga -0.004 0.001 -2.589", "As 2.021 -3.506 0.001", "As 2.026 3.504 0.001", "As 4.048 0.004 0.001", "As -2.022 -3.506 0.001", "As -4.048 0.004 0.002", "As -2.026 3.504 0.000", "As 2.021 -1.166 -3.310", "As -2.024 1.169 3.308", "As 2.029 1.169 3.308", "As -2.027 -1.167 -3.310", "As 0.003 -2.342 3.308", "As -0.003 2.339 -3.310"]}, "run_times": ["r²SCAN relaxation of the perfect crystal, in VASP (2 atoms): 119 s on 16 vCPUs (AMD EPYC).", "r²SCAN relaxation of a fault, with single points of it and of the perfect crystal, in VASP (20 atoms): 1,407 s on 32 vCPUs (AMD EPYC).", "a search of a guest's sites and forms on the learned potential PET-MAD (240 atoms): 72 s on 16 vCPUs (Intel Xeon).", "r²SCAN runs of the wide cell without a guest, in VASP, 2 runs (240 atoms): 757 to 3,618 s each on 32 vCPUs (AMD EPYC, Intel Xeon).", "r²SCAN relaxation and single point of a guest at one site, in VASP, 5 runs (240 atoms): 1,653 to 2,757 s each on 32 vCPUs (AMD EPYC, Intel Xeon).", "HSE06 single points on r²SCAN's structures, in VASP, 3 runs (240 atoms): 5,662 to 7,118 s each on 32 vCPUs (AMD EPYC, Intel Xeon).", "PBEsol search for the perfect crystal's volume, in VASP (2 atoms): 22 s on 16 vCPUs (Intel Xeon).", "PBEsol single points on r²SCAN's structures, in VASP, 3 runs (240 atoms): 446 to 476 s each on 32 vCPUs (AMD EPYC)."]}